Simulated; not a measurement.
{"subject": "Diffusion of Ru along the coincidence interface of Rh(111) with Al-terminated α-Al2O3(0001)", "series": ["Solutes and the host's own atoms diffusing along the coincidence interface of Rh(111) with Al-terminated α-Al2O3(0001), in which the moving element changes", "Diffusion of Ru along interfaces of Rh (fcc), in which the liner or cap changes"], "method": "Plane-wave PAW r²SCAN, at a cutoff of 540 eV, with no spin–orbit coupling, zero-point energy, tunnelling or entropy. The periodic cell has 164 sites and one defect, 9.3 Å from its images. Its size is fixed, as are the atoms at its second interface, 15.2 Å away through the Rh and 9.7 Å on the other side. The perfect crystal's cell has 108 sites, and meshes that are about as dense. A learned potential proposed the defect's forms and the hops between them, some of several atoms at once, from 4.5 Å into the Rh, where heights are negative, to 1.0 Å beyond the interface. The guest wasn't tried on the sites of the Al2O3 or inside that, where it may lie lower. An optimiser of ours then relaxed on r²SCAN's forces the forms that might be lowest, and the forms and saddles of the lowest routes, aiming at 0.03 eV/Å, on 6 k-points and with a Gaussian smearing of 0.25 eV. Those runs had no spin. It passed by those of the host's hops that the potential, corrected by the case's DFT results, put about 0.3 eV or more under their route's top. Hops in which atoms pass from site to site in a ring round the cell were left out. Each relaxed hop was traced from end to end, in steps that move no atom by more than about 1 Å, so a short one may have no points but its ends and its top. No frequencies were calculated. Each energy is a single point on 33 k-points, with a search for lower electronic states, extrapolated from a smearing of 0.15 eV. There the program solves a few k-points and interpolates to the rest, and the search's trials take a coarser mesh. The other methods are such single points on r²SCAN's deciding structures, on 33 k-points, scaled to their own volume of Rh: PBEsol (510 eV, lengths × 0.9943) and RPBE (510 eV, lengths × 1.0142). Lengths, charges and moments are r²SCAN's. A route is a chain of hops that carries Ru on without end, at least partly along the named direction, and its migration barrier is its highest point over that defect's lowest form. A guest and its vacancy or extra atom travel together, within about half the cell's width, so routes on which they part are left out. Each activation energy counts from the lowest state in its own cell, so where the interface binds the mover it can have a higher one than the crystal and still carry more. An activation energy adds the cost of forming that defect from the lowest state of Ru in the same cell, with the host's atoms taken from or given to the perfect crystal.", "known_errors": "In random cases without a gap, a second search, twice as hard and on another potential, changed the easiest direction's value by 0.03 eV on average (2% of the mean value), and by over 0.1 eV in 4 of 32, and the other direction's by 0.02 eV on average (1% of the mean value), and by over 0.1 eV in 3 of 32. In tests, mostly of metals' grain boundaries, a new search in a cell of about twice the area changed the easiest direction's value by 0.15 eV on average (8% of the mean value), and by over 0.1 eV in 7 of 12, and the other direction's by 0.13 eV on average (6% of the mean value), and by over 0.1 eV in 3 of 11. One ordered boundary or interface at 0 K isn't a real one, which is more disordered and has many routes.", "lab_check": "This sort missed its lab check, of activation energies along wires' interfaces. Differences between liners or caps were off by 0.39 eV, or 128% of their measured size. Real liners and caps are often amorphous, and ours are crystals.", "clean_interface": {"method": "r²SCAN", "surface_cells_of_wire_and_partner": [3, 1], "angle_between_their_shortest_lattice_vectors_deg": 30.0, "wire_strain_percent": 0, "partner_principal_strains_percent": [-2.2, -2.2], "wire_thickness_A": 15.2, "partner_thickness_A": 9.7, "wire_atoms_in_a_full_layer": 12, "wire_atoms_added_at_the_interface": 0, "wires_outer_layers": [{"atoms": 12, "spacing_from_the_partners_first_layer_A": 1.94}], "pairs_across_the_interface": {"Rh-Al": {"shortest_A": 2.54, "within_3.16_A": {"pairs_per_nm2": 16.0, "mean_A": 2.54}}, "Rh-O": {"shortest_A": 2.33, "within_2.5_A": {"pairs_per_nm2": 16.0, "mean_A": 2.33}}}, "work_of_separation_J_m2": 1.43, "work_of_parting_one_layer_within_the_wire_J_m2": 4.7, "found_by": "learned potentials' searches over translations and the number of the wire's atoms, with the lowest forms relaxed in r²SCAN. The orientation and termination were chosen, and the interface was kept sharp.", "works_between_the_materials": "They're of this form in a slab with the oxide's far face bare, since a second interface raises them."}, "doubts": ["Some of these results are doubtful; see the notes after them."], "in_the_perfect_crystal": [{"defect": "Ru on a site", "searched": {"PET-MAD": {"starts": 5, "forms": 1}, "r²SCAN": {"forms": 1}}, "forms": [{"form": "A", "Ru": {"neighbours_A": {"Rh": [2.67, 2.67, 2.67, 2.67, 2.67, 2.67, 2.67, 2.67, 2.67, 2.67, 2.67, 2.67]}, "next_atom_beyond_those_A": 3.8, "Voronoi_volume_A3": 13.5, "from_the_nearest_Rh_site_A": 0.0, "Bader_charge_e": 0.25}, "over_the_lowest_form_eV": {"r²SCAN": 0.0}}], "lowest_form_over_the_lowest_state_of_Ru_here_eV": {"r²SCAN": 0.0, "PBEsol": 0.0, "RPBE": 0.0}}, {"defect": "Ru in place of Rh, with one Rh vacancy", "searched": {"PET-MAD": {"starts": 20, "forms": 5, "paths": 11}, "r²SCAN": {"forms": 5, "paths": 1}}, "forms": [{"form": "A", "Ru": {"neighbours_A": {"Rh": [2.66, 2.66, 2.66, 2.66, 2.67, 2.67, 2.68, 2.68, 2.68, 2.68, 2.69, 2.69]}, "next_atom_beyond_those_A": 3.79, "Voronoi_volume_A3": 13.6, "from_the_nearest_Rh_site_A": 0.02, "Bader_charge_e": 0.26}, "emptiest_Rh_site_before_it_was_emptied": {"neighbours_A": {"Rh": [2.69, 2.69, 2.69, 2.69, 2.69, 2.69, 2.69, 2.69, 2.69, 2.69, 2.69, 2.69]}, "next_atom_beyond_those_A": 3.8, "Voronoi_volume_A3": 13.7}, "nearest_atom_to_that_site_now_A": 2.64, "Ru_to_that_A": 5.35, "over_the_lowest_form_eV": {"r²SCAN": 0.0}}, {"form": "B", "Ru": {"neighbours_A": {"Rh": [2.66, 2.66, 2.66, 2.66, 2.67, 2.67, 2.67, 2.67, 2.69, 2.69, 2.69, 2.69]}, "next_atom_beyond_those_A": 3.8, "Voronoi_volume_A3": 13.5, "from_the_nearest_Rh_site_A": 0.02, "Bader_charge_e": 0.23}, "emptiest_Rh_site_before_it_was_emptied": {"neighbours_A": {"Rh": [2.69, 2.69, 2.69, 2.69, 2.69, 2.69, 2.69, 2.69, 2.69, 2.69, 2.69, 2.69]}, "next_atom_beyond_those_A": 3.8, "Voronoi_volume_A3": 13.7}, "nearest_atom_to_that_site_now_A": 2.64, "Ru_to_that_A": 3.78, "over_the_lowest_form_eV": {"r²SCAN": 0.02}}, {"form": "C", "Ru": {"neighbours_A": {"Rh": [2.67, 2.67, 2.67, 2.67, 2.67, 2.67, 2.67, 2.68, 2.68, 2.68, 2.69, 2.69]}, "next_atom_beyond_those_A": 3.8, "Voronoi_volume_A3": 13.5, "from_the_nearest_Rh_site_A": 0.0, "Bader_charge_e": 0.24}, "emptiest_Rh_site_before_it_was_emptied": {"neighbours_A": {"Rh": [2.69, 2.69, 2.69, 2.69, 2.69, 2.69, 2.69, 2.69, 2.69, 2.69, 2.69, 2.69]}, "next_atom_beyond_those_A": 3.8, "Voronoi_volume_A3": 13.7}, "nearest_atom_to_that_site_now_A": 2.64, "Ru_to_that_A": 4.65, "over_the_lowest_form_eV": {"r²SCAN": 0.05}}, {"form": "D", "Ru": {"neighbours_A": {"Rh": [2.63, 2.63, 2.64, 2.64, 2.66, 2.66, 2.66, 2.68, 2.68, 2.68, 2.68]}, "next_atom_beyond_those_A": 3.76, "Voronoi_volume_A3": 14.3, "from_the_nearest_Rh_site_A": 0.01, "Bader_charge_e": 0.25}, "emptiest_Rh_site_before_it_was_emptied": {"neighbours_A": {"Rh": [2.69, 2.69, 2.69, 2.69, 2.69, 2.69, 2.69, 2.69, 2.69, 2.69, 2.69, 2.69]}, "next_atom_beyond_those_A": 3.8, "Voronoi_volume_A3": 13.7}, "nearest_atom_to_that_site_now_A": 2.63, "Ru_to_that_A": 2.67, "over_the_lowest_form_eV": {"r²SCAN": 0.08}}], "lowest_form_over_the_lowest_state_of_Ru_here_eV": {"r²SCAN": 1.79, "PBEsol": 2.03, "RPBE": 1.68}, "main_hops": [{"hop": 1, "between_forms": ["D", "D"], "atoms_that_move_A": [["Ru", 2.66]], "Ru_at_the_top": {"neighbours_A": {"Rh": [2.44, 2.44, 2.44, 2.44, 2.88, 2.89, 2.9, 2.9]}, "next_atom_beyond_those_A": 3.53, "Voronoi_volume_A3": 17.0, "Bader_charge_e": 0.4, "moment_muB": 1.63}, "top_over_its_two_ends_eV": {"r²SCAN": [2.05, 2.05]}, "top_over_the_lowest_form_eV": {"r²SCAN": 2.12}}], "lowest_route_in_any_direction": {"hops_in_a_repeat": 4, "repeat_A": 2.69, "highest_hop": 1, "migration_barrier_eV": {"r²SCAN": 2.12, "PBEsol": 2.4, "RPBE": 2.08}}}, {"defect": "Ru as an interstitial, or on a site beside an interstitial Rh atom", "not_calculated": "The learned potential put this defect's forms, and any routes that it found, over 1 eV above another's."}], "at_the_interface": [{"defect": "Ru on a site", "searched": {"PET-MAD": {"starts": 20, "forms": 4}, "r²SCAN": {"forms": 4}}, "forms": [{"form": "A", "Ru": {"height_A": -3.14, "neighbours_A": {"Rh": [2.63, 2.63, 2.63, 2.67, 2.67, 2.67, 2.67, 2.67, 2.67, 2.67, 2.67, 2.67]}, "next_atom_beyond_those_A": 3.8, "Voronoi_volume_A3": 13.3, "from_the_nearest_Rh_site_A": 0.02, "moment_muB": 0.03}, "over_the_lowest_form_eV": {"r²SCAN": 0.0}}, {"form": "B", "Ru": {"height_A": -3.13, "neighbours_A": {"Rh": [2.67, 2.67, 2.67, 2.67, 2.67, 2.67, 2.68, 2.68, 2.68, 2.69, 2.69, 2.7]}, "next_atom_beyond_those_A": 3.72, "Voronoi_volume_A3": 13.6, "from_the_nearest_Rh_site_A": 0.0, "moment_muB": 0.03}, "over_the_lowest_form_eV": {"r²SCAN": 0.04}}], "lowest_form_over_the_lowest_state_of_Ru_here_eV": {"r²SCAN": 0.0, "PBEsol": 0.0, "RPBE": 0.0}}, {"defect": "Ru in place of Rh, with one Rh vacancy", "searched": {"PET-MAD": {"starts": 82, "forms": 50, "paths": 95}, "r²SCAN": {"forms": 14, "paths": 2, "further_tops_looked_at": 1}}, "forms": [{"form": "A", "Ru": {"height_A": -3.1, "neighbours_A": {"Rh": [2.61, 2.61, 2.63, 2.65, 2.66, 2.66, 2.68, 2.68, 2.68, 2.68, 2.69, 2.69]}, "next_atom_beyond_those_A": 3.8, "Voronoi_volume_A3": 13.3, "from_the_nearest_Rh_site_A": 0.05, "Bader_charge_e": 0.26, "moment_muB": 0.03}, "emptiest_Rh_site_before_it_was_emptied": {"height_A": -0.97, "neighbours_A": {"O": [2.33], "Al": [2.54], "Rh": [2.61, 2.61, 2.62, 2.62, 2.66, 2.67, 2.71, 2.84, 2.84]}, "next_atom_beyond_those_A": 3.47, "Voronoi_volume_A3": 13.5}, "nearest_atom_to_that_site_now_A": 2.37, "Ru_to_that_A": 3.79, "over_the_lowest_form_eV": {"r²SCAN": 0.0}}, {"form": "B", "Ru": {"height_A": -3.1, "neighbours_A": {"Rh": [2.65, 2.66, 2.66, 2.66, 2.67, 2.67, 2.68, 2.68, 2.68, 2.69, 2.7, 2.7]}, "next_atom_beyond_those_A": 3.72, "Voronoi_volume_A3": 13.6, "from_the_nearest_Rh_site_A": 0.05, "Bader_charge_e": 0.26, "moment_muB": 0.02}, "emptiest_Rh_site_before_it_was_emptied": {"height_A": -0.97, "neighbours_A": {"O": [2.33], "Al": [2.54], "Rh": [2.61, 2.61, 2.62, 2.62, 2.66, 2.67, 2.71, 2.84, 2.84]}, "next_atom_beyond_those_A": 3.47, "Voronoi_volume_A3": 13.5}, "nearest_atom_to_that_site_now_A": 2.37, "Ru_to_that_A": 3.66, "over_the_lowest_form_eV": {"r²SCAN": 0.04}}, {"form": "C", "Ru": {"height_A": -3.1, "neighbours_A": {"Rh": [2.66, 2.67, 2.68, 2.68, 2.68, 2.68, 2.68, 2.69, 2.69, 2.7, 2.7, 2.71]}, "next_atom_beyond_those_A": 3.7, "Voronoi_volume_A3": 13.7, "from_the_nearest_Rh_site_A": 0.03, "Bader_charge_e": 0.27, "moment_muB": 0.05}, "emptiest_Rh_site_before_it_was_emptied": {"height_A": -0.97, "neighbours_A": {"O": [2.33], "Al": [2.54], "Rh": [2.61, 2.61, 2.62, 2.62, 2.66, 2.67, 2.71, 2.84, 2.84]}, "next_atom_beyond_those_A": 3.47, "Voronoi_volume_A3": 13.5}, "nearest_atom_to_that_site_now_A": 2.37, "Ru_to_that_A": 4.61, "over_the_lowest_form_eV": {"r²SCAN": 0.09}}, {"form": "D", "Ru": {"height_A": -1.01, "neighbours_A": {"O": [2.31], "Rh": [2.54, 2.55, 2.59, 2.62, 2.63, 2.63, 2.78, 2.85], "Al": [2.61]}, "next_atom_beyond_those_A": 3.46, "Voronoi_volume_A3": 14.2, "from_the_nearest_Rh_site_A": 0.07, "Bader_charge_e": 0.22, "moment_muB": 0.01}, "emptiest_Rh_site_before_it_was_emptied": {"height_A": -0.97, "neighbours_A": {"O": [2.33], "Al": [2.54], "Rh": [2.61, 2.61, 2.62, 2.62, 2.66, 2.67, 2.71, 2.84, 2.84]}, "next_atom_beyond_those_A": 3.47, "Voronoi_volume_A3": 13.5}, "nearest_atom_to_that_site_now_A": 2.37, "Ru_to_that_A": 2.56, "over_the_lowest_form_eV": {"r²SCAN": 0.35}}, {"form": "E", "Ru": {"height_A": -1.01, "neighbours_A": {"O": [2.3], "Rh": [2.55, 2.55, 2.57, 2.57, 2.64, 2.67, 2.87, 2.87], "Al": [2.63]}, "next_atom_beyond_those_A": 3.44, "Voronoi_volume_A3": 14.4, "from_the_nearest_Rh_site_A": 0.08, "Bader_charge_e": 0.24, "moment_muB": 0.42}, "emptiest_Rh_site_before_it_was_emptied": {"height_A": -0.97, "neighbours_A": {"O": [2.33], "Al": [2.54], "Rh": [2.61, 2.61, 2.62, 2.62, 2.66, 2.67, 2.71, 2.84, 2.84]}, "next_atom_beyond_those_A": 3.47, "Voronoi_volume_A3": 13.5}, "nearest_atom_to_that_site_now_A": 2.37, "Ru_to_that_A": 2.56, "over_the_lowest_form_eV": {"r²SCAN": 0.4}}], "lowest_form_over_the_lowest_state_of_Ru_here_eV": {"r²SCAN": 1.04, "PBEsol": 1.1, "RPBE": 0.89}, "main_hops": [{"hop": 1, "between_forms": ["one that isn't listed", "one that isn't listed"], "atoms_that_move_A": [["Ru", 2.68]], "Ru_at_the_top": {"height_A": -1.93, "neighbours_A": {"Rh": [2.46, 2.47, 2.51, 2.51, 2.75, 2.76, 2.94, 2.96], "Al": [2.8]}, "next_atom_beyond_those_A": 3.46, "Voronoi_volume_A3": 16.5, "Bader_charge_e": 0.18, "moment_muB": 1.11}, "top_over_the_lowest_form_eV": {"r²SCAN": 2.05}}, {"hop": 2, "between_forms": ["D", "E"], "atoms_that_move_A": [["Ru", 2.5]], "Ru_at_the_top": {"height_A": -1.09, "neighbours_A": {"Rh": [2.39, 2.39, 2.4, 2.69, 2.73], "O": [2.76, 2.79], "Al": [2.77]}, "next_atom_beyond_those_A": 3.37, "Voronoi_volume_A3": 16.2, "Bader_charge_e": 0.38, "moment_muB": 1.53}, "top_over_its_two_ends_eV": {"r²SCAN": [1.75, 1.7]}, "top_over_the_lowest_form_eV": {"r²SCAN": 2.1}}], "lowest_route_along_[-101]": {"hops_in_a_repeat": 10, "repeat_A": {"[-101]": 4.03, "[1-21]": 2.33}, "highest_hop": 2, "migration_barrier_eV": {"r²SCAN": 2.1, "PBEsol": 2.27, "RPBE": 2.01}}, "lowest_route_along_[1-21]": {"hops_in_a_repeat": 10, "repeat_A": {"[-101]": 4.03, "[1-21]": 2.33}, "highest_hop": 2, "migration_barrier_eV": {"r²SCAN": 2.1, "PBEsol": 2.27, "RPBE": 2.01}}}, {"defect": "Ru as an interstitial, or on a site beside an interstitial Rh atom", "not_calculated": "The learned potential put this defect's forms, and any routes that it found, over 1 eV above another's."}], "result": {"in the perfect crystal": {"carried_in_r²SCAN_by": "Ru in place of Rh, with one Rh vacancy", "activation_energy_eV": {"r²SCAN": 3.91, "PBEsol": 4.44, "RPBE": 3.76}}, "along [-101]": {"carried_in_r²SCAN_by": "Ru in place of Rh, with one Rh vacancy", "activation_energy_eV": {"r²SCAN": 3.14, "PBEsol": 3.37, "RPBE": 2.9}}, "along [1-21]": {"carried_in_r²SCAN_by": "Ru in place of Rh, with one Rh vacancy", "activation_energy_eV": {"r²SCAN": 3.14, "PBEsol": 3.37, "RPBE": 2.9}}, "segregation_energy_eV_negative_if_bound": {"r²SCAN": -0.1, "PBEsol": -0.11, "RPBE": -0.1}, "easiest_top_over_the_lowest_state_in_the_perfect_crystal_eV": {"r²SCAN": 3.04, "PBEsol": 3.26, "RPBE": 2.8}, "easiest_direction_less_the_perfect_crystal_eV": {"r²SCAN": -0.78, "PBEsol": -1.07, "RPBE": -0.86}, "agreement": "The methods agree on the sign. In r²SCAN, PBEsol and RPBE the activation energy is lower along the interface. They span 0.29 eV, or 27% of the largest.", "with_the_segregation_energy_counted": {"about": "That difference plus the segregation energy is the change in the activation energy of the flux of Ru, while it's dilute and in equilibrium with the perfect crystal. A strongly bound one soon fills its sites, and then gains less.", "easiest_direction_less_the_perfect_crystal_eV": {"r²SCAN": -0.88, "PBEsol": -1.17, "RPBE": -0.96}, "agreement": "The methods agree on the sign. In r²SCAN, PBEsol and RPBE that flux has a lower activation energy along the interface. They span 0.29 eV, or 25% of the largest."}, "log10_rates": {"about": "The common logarithm of (kT/h) exp(−E/kT), per second, with that activation energy as E. The prefactor is assumed, and entropies and correlation are left out, so it may be off by a few powers of ten.", "at_100_C": {"easiest direction": {"r²SCAN": -29.5, "PBEsol": -32.6, "RPBE": -26.3, "spread": 6.3}, "perfect crystal": {"r²SCAN": -39.9, "PBEsol": -47.1, "RPBE": -37.9, "spread": 9.2}}, "at_400_C": {"easiest direction": {"r²SCAN": -10.4, "PBEsol": -12.1, "RPBE": -8.6, "spread": 3.5}, "perfect crystal": {"r²SCAN": -16.1, "PBEsol": -20.1, "RPBE": -15.0, "spread": 5.1}}}}, "structures": {"of": "Ru in place of Rh, with one Rh vacancy, at the interface, relaxed in r²SCAN", "cell_A": [[8.0621, 4.6546, 0.0], [-8.0621, 4.6546, 0.0], [0.0, 0.0, 24.9]], "interface_at_z_A": 12.45, "symbols": "O O O Al O O O Al O O O Al O O O Al Rh Rh Rh Rh Rh Rh Rh Rh Rh Rh Rh Rh Al O O O Al Al O O O Al Al O O O Al Al Al O O O Al Al O O O Al Al O O O Al Al Al O O O Al Al O O O Al Al O O O Al Al Al O O O Al Al O O O Al Al O O O Al Al Rh Rh Rh Rh Rh Rh Rh Rh Rh Rh Rh Rh Rh Rh Rh Rh Rh Rh Rh Rh Rh Rh Rh Rh Rh Rh Rh Rh Rh Rh Rh Rh Rh Rh Rh Rh Rh Rh Rh Rh Rh Rh Rh Rh Rh Rh Rh Rh Rh Rh Rh Rh Rh Rh Rh Rh Rh Rh Rh Rh Rh Rh Rh Rh Rh Rh Rh Rh Rh Rh Ru", "lowest_form_A": [[1.31, 0.84, 20.36], [2.65, 3.04, 20.36], [0.08, 3.1, 20.36], [-1.34, 2.33, 20.96], [-2.72, 3.17, 20.36], [-1.38, 5.37, 20.36], [-3.95, 5.43, 20.36], [-5.37, 4.66, 20.96], [5.34, 3.17, 20.36], [6.68, 5.37, 20.36], [4.11, 5.43, 20.36], [2.69, 4.66, 20.96], [1.31, 5.5, 20.36], [2.65, 7.69, 20.36], [0.08, 7.76, 20.36], [-1.34, 6.98, 20.96], [1.34, 3.87, 23.28], [0.01, 1.55, 23.28], [2.69, 1.56, 23.28], [-2.7, 6.2, 23.28], [-4.02, 3.88, 23.28], [-1.34, 3.89, 23.28], [5.37, 6.2, 23.28], [4.04, 3.88, 23.28], [6.72, 3.89, 23.28], [1.34, 8.53, 23.28], [0.01, 6.2, 23.28], [2.69, 6.22, 23.28], [0.01, 0.0, 13.42], [1.44, 3.8, 13.8], [0.03, 1.67, 13.8], [2.56, 1.52, 13.8], [-1.36, 2.33, 14.77], [1.34, 2.34, 15.04], [-1.34, 0.88, 15.95], [-0.09, 3.07, 15.96], [-2.59, 3.05, 15.99], [-0.0, 0.01, 16.91], [-1.35, 2.34, 17.39], [0.02, 1.45, 18.18], [2.77, 1.63, 18.19], [1.24, 3.92, 18.18], [1.34, 2.33, 19.24], [0.0, 0.0, 19.49], [-4.02, 2.44, 13.3], [-2.59, 6.12, 13.79], [-3.98, 4.02, 13.88], [-1.46, 3.85, 13.79], [-5.36, 4.66, 14.8], [-2.7, 4.65, 15.05], [-5.38, 3.21, 16.0], [-4.12, 5.4, 15.99], [-6.64, 5.38, 15.97], [-4.03, 2.33, 16.91], [-5.37, 4.66, 17.4], [-4.01, 3.78, 18.19], [-1.26, 3.96, 18.18], [-2.79, 6.25, 18.18], [-2.69, 4.66, 19.24], [-4.03, 2.33, 19.49], [4.03, 2.31, 13.44], [5.43, 6.15, 13.78], [4.07, 3.99, 13.8], [6.61, 3.86, 13.8], [2.7, 4.68, 14.77], [5.37, 4.67, 15.03], [2.7, 3.21, 15.96], [3.94, 5.39, 15.97], [1.43, 5.38, 15.96], [4.03, 2.34, 16.91], [2.69, 4.66, 17.38], [4.05, 3.78, 18.18], [6.8, 3.95, 18.18], [5.27, 6.24, 18.18], [5.38, 4.66, 19.24], [4.03, 2.33, 19.49], [-0.0, 4.66, 13.42], [1.45, 8.45, 13.8], [0.05, 6.33, 13.8], [2.61, 6.21, 13.78], [-1.34, 6.98, 14.78], [1.36, 6.99, 15.04], [-1.34, 5.53, 15.97], [-0.08, 7.72, 15.96], [-2.6, 7.71, 15.96], [0.0, 4.66, 16.9], [-1.34, 6.98, 17.39], [0.02, 6.1, 18.18], [2.77, 6.28, 18.18], [1.24, 8.58, 18.19], [1.35, 6.98, 19.24], [0.0, 4.66, 19.49], [-1.34, 0.78, 0.55], [-2.68, 3.09, 0.54], [-0.01, 3.09, 0.55], [0.0, -0.01, 2.72], [-1.34, 2.32, 2.74], [1.34, 2.32, 2.72], [-2.68, 1.54, 4.94], [0.0, 1.53, 4.95], [2.69, 1.54, 4.93], [-1.34, 0.76, 7.15], [-2.68, 3.08, 7.15], [-0.01, 3.08, 7.16], [-0.0, -0.0, 9.34], [1.33, 2.3, 9.31], [-2.62, 1.48, 11.47], [-0.0, 1.62, 11.48], [2.64, 1.46, 11.48], [-5.37, 3.11, 0.54], [-6.71, 5.42, 0.55], [-4.04, 5.42, 0.54], [-4.03, 2.32, 2.72], [-5.37, 4.64, 2.74], [-2.69, 4.64, 2.72], [-6.72, 3.86, 4.93], [-4.03, 3.86, 4.93], [-1.34, 3.86, 4.94], [-5.37, 3.08, 7.14], [-6.71, 5.41, 7.14], [-4.03, 5.41, 7.14], [-4.02, 2.32, 9.35], [-5.34, 4.62, 9.34], [-2.71, 4.6, 9.33], [-6.59, 3.81, 11.49], [-1.49, 3.81, 11.48], [2.69, 3.11, 0.55], [1.35, 5.42, 0.55], [4.02, 5.42, 0.55], [4.03, 2.32, 2.72], [2.69, 4.64, 2.74], [5.38, 4.64, 2.72], [1.35, 3.86, 4.93], [4.03, 3.87, 4.94], [6.72, 3.86, 4.93], [2.68, 3.08, 7.14], [1.34, 5.41, 7.15], [4.03, 5.4, 7.14], [4.03, 2.29, 9.35], [2.69, 4.63, 9.32], [5.38, 4.64, 9.31], [1.42, 3.8, 11.51], [4.03, 3.93, 11.5], [6.65, 3.79, 11.51], [-1.34, 5.44, 0.55], [-2.68, 7.74, 0.55], [-0.01, 7.75, 0.55], [0.0, 4.64, 2.72], [-1.34, 6.97, 2.74], [1.34, 6.97, 2.72], [-2.69, 6.19, 4.93], [-0.0, 6.19, 4.95], [2.68, 6.19, 4.93], [-1.34, 5.41, 7.14], [-2.68, 7.73, 7.14], [0.0, 7.74, 7.15], [-0.02, 4.62, 9.34], [-1.34, 6.95, 9.33], [1.36, 6.97, 9.32], [-2.65, 6.1, 11.48], [0.0, 6.27, 11.49], [2.62, 6.15, 11.48], [-1.36, 2.32, 9.35]], "top_of_the_easiest_route_A": [[1.31, 0.84, 20.36], [2.65, 3.04, 20.36], [0.08, 3.1, 20.36], [-1.34, 2.33, 20.96], [-2.72, 3.17, 20.36], [-1.38, 5.37, 20.36], [-3.95, 5.43, 20.36], [-5.37, 4.66, 20.96], [5.34, 3.17, 20.36], [6.68, 5.37, 20.36], [4.11, 5.43, 20.36], [2.69, 4.66, 20.96], [1.31, 5.5, 20.36], [2.65, 7.69, 20.36], [0.08, 7.76, 20.36], [-1.34, 6.98, 20.96], [1.34, 3.87, 23.28], [0.01, 1.55, 23.28], [2.69, 1.56, 23.28], [-2.7, 6.2, 23.28], [-4.02, 3.88, 23.28], [-1.34, 3.89, 23.28], [5.37, 6.2, 23.28], [4.04, 3.88, 23.28], [6.72, 3.89, 23.28], [1.34, 8.53, 23.28], [0.01, 6.2, 23.28], [2.69, 6.22, 23.28], [-0.02, 0.02, 13.45], [1.44, 3.81, 13.8], [0.03, 1.69, 13.8], [2.6, 1.55, 13.78], [-1.35, 2.33, 14.79], [1.35, 2.34, 15.04], [-1.33, 0.88, 15.98], [-0.09, 3.07, 15.96], [-2.61, 3.07, 15.98], [0.0, 0.01, 16.91], [-1.35, 2.33, 17.39], [0.02, 1.45, 18.18], [2.77, 1.63, 18.18], [1.24, 3.92, 18.18], [1.34, 2.33, 19.24], [0.0, 0.0, 19.49], [-3.98, 2.32, 13.41], [-2.64, 6.15, 13.79], [-4.0, 3.99, 13.8], [-1.48, 3.85, 13.8], [-5.37, 4.68, 14.77], [-2.7, 4.67, 15.03], [-5.37, 3.22, 15.97], [-4.12, 5.39, 15.97], [-6.64, 5.39, 15.96], [-4.03, 2.34, 16.92], [-5.37, 4.66, 17.38], [-4.01, 3.78, 18.19], [-1.26, 3.96, 18.18], [-2.79, 6.25, 18.18], [-2.69, 4.66, 19.24], [-4.03, 2.33, 19.49], [4.03, 2.43, 13.31], [5.46, 6.11, 13.86], [4.07, 4.05, 13.82], [6.59, 3.85, 13.8], [2.7, 4.67, 14.79], [5.36, 4.67, 15.06], [2.69, 3.21, 15.98], [3.93, 5.4, 16.0], [1.42, 5.39, 15.97], [4.03, 2.34, 16.91], [2.69, 4.66, 17.4], [4.05, 3.78, 18.19], [6.8, 3.96, 18.19], [5.27, 6.25, 18.19], [5.38, 4.66, 19.24], [4.03, 2.33, 19.49], [-0.01, 4.65, 13.42], [1.42, 8.46, 13.81], [0.02, 6.32, 13.81], [2.58, 6.21, 13.83], [-1.36, 6.98, 14.78], [1.34, 7.0, 15.06], [-1.35, 5.53, 15.96], [-0.1, 7.72, 15.97], [-2.61, 7.71, 15.98], [-0.0, 4.66, 16.91], [-1.35, 6.99, 17.39], [0.02, 6.11, 18.18], [2.77, 6.28, 18.19], [1.24, 8.58, 18.18], [1.34, 6.99, 19.24], [0.0, 4.66, 19.49], [-1.34, 0.78, 0.55], [-2.68, 3.09, 0.55], [-0.01, 3.09, 0.55], [0.01, -0.02, 2.72], [-1.34, 2.31, 2.74], [1.35, 2.31, 2.72], [-2.68, 1.53, 4.92], [0.01, 1.53, 4.92], [2.69, 1.53, 4.94], [-1.32, 0.76, 7.1], [-2.68, 3.07, 7.14], [0.02, 3.08, 7.14], [0.02, -0.02, 9.33], [-1.34, 2.28, 9.33], [1.37, 2.31, 9.33], [-0.06, 1.62, 11.48], [2.58, 1.48, 11.5], [-5.37, 3.11, 0.55], [-6.7, 5.41, 0.55], [-4.04, 5.42, 0.54], [-4.03, 2.31, 2.72], [-5.37, 4.64, 2.74], [-2.68, 4.64, 2.72], [-6.71, 3.86, 4.93], [-4.03, 3.86, 4.94], [-1.34, 3.86, 4.94], [-5.37, 3.07, 7.14], [-6.7, 5.41, 7.14], [-4.03, 5.4, 7.14], [-4.0, 2.27, 9.39], [-5.36, 4.61, 9.32], [-2.67, 4.6, 9.32], [-6.73, 3.82, 11.5], [-4.05, 3.92, 11.49], [-1.45, 3.78, 11.5], [2.69, 3.11, 0.55], [1.36, 5.41, 0.55], [4.02, 5.42, 0.54], [4.04, 2.31, 2.72], [2.69, 4.64, 2.74], [5.38, 4.64, 2.71], [1.34, 3.86, 4.94], [4.03, 3.86, 4.93], [6.72, 3.86, 4.92], [2.7, 3.08, 7.16], [1.36, 5.4, 7.15], [4.03, 5.4, 7.11], [4.05, 2.3, 9.33], [2.78, 4.63, 9.43], [5.45, 4.6, 9.19], [1.45, 3.79, 11.51], [6.58, 3.82, 11.52], [-1.34, 5.43, 0.55], [-2.67, 7.74, 0.54], [-0.01, 7.74, 0.55], [0.0, 4.64, 2.72], [-1.34, 6.96, 2.74], [1.35, 6.97, 2.72], [-2.68, 6.18, 4.92], [0.01, 6.18, 4.94], [2.69, 6.18, 4.93], [-1.33, 5.39, 7.14], [-2.68, 7.71, 7.1], [0.0, 7.73, 7.14], [0.03, 4.62, 9.35], [-1.35, 6.93, 9.31], [1.34, 6.95, 9.32], [-2.67, 6.14, 11.48], [-0.06, 6.25, 11.48], [2.48, 6.22, 11.61], [-3.44, 0.53, 11.36]]}, "notes_on_the_results": {"doubts": ["For Ru in place of Rh, with one Rh vacancy, at the interface: the final single point at its highest point along [-101] is magnetic, which lowers it by 0.10 eV in r²SCAN, and it wasn't relaxed in that state.", "For Ru in place of Rh, with one Rh vacancy, at the interface: the final single point at its highest point along [1-21] is magnetic, which lowers it by 0.10 eV in r²SCAN, and it wasn't relaxed in that state.", "For Ru in place of Rh, with one Rh vacancy, in the perfect crystal: the final single point at its highest point in any direction is magnetic, which lowers it by 0.15 eV in r²SCAN, and it wasn't relaxed in that state."]}, "run_times": ["search for forms and paths on the learned potential PET-MAD, 11 runs (107 to 164 atoms): 2 to 3,655 s each on 8 vCPUs (AMD EPYC, Intel Xeon).", "search for forms and paths on the learned potential PET-MAD, 2 runs (163 to 165 atoms): 729 to 4,017 s each on 16 vCPUs (Intel Xeon).", "r²SCAN relaxations of forms, paths and saddles in the DFT code, 17 runs (163 to 164 atoms): 242 to 1,319 s each on 16 vCPUs (AMD EPYC, Intel Xeon).", "r²SCAN single point, with a search for lower electronic states, in the DFT code, 15 runs (107 to 164 atoms): 43 to 132 s each on one H100.", "PBEsol stresses of the perfect crystal, for its lattice, in the DFT code (1 atoms): 6 s on 16 vCPUs (AMD EPYC).", "PBEsol single point, with a search for lower electronic states, in the DFT code, 11 runs (107 to 164 atoms): 22 to 50 s each on one H100.", "RPBE stresses of the perfect crystal, for its lattice, in the DFT code (1 atoms): 5 s on 16 vCPUs (AMD EPYC).", "RPBE single point, with a search for lower electronic states, in the DFT code, 11 runs (107 to 164 atoms): 24 to 48 s each on one H100.", "r²SCAN single point, with a search for lower electronic states, in the DFT code, in which at least one calculation stopped for want of memory, 7 runs (163 atoms): 1,166 to 3,414 s each on 16 vCPUs (AMD EPYC, AMD EPYC 9755, Intel Xeon, Intel Xeon 6975P-C).", "r²SCAN single point, with a search for lower electronic states, in the DFT code, 2 runs (108 to 164 atoms): 37 to 96 s each on one H200.", "PBEsol single point, with a search for lower electronic states, in the DFT code (164 atoms): 34 s on one H200.", "RPBE single point, with a search for lower electronic states, in the DFT code (164 atoms): 40 s on one H200.", "r²SCAN relaxations of forms, paths and saddles in the DFT code, 6 runs (107 to 108 atoms): 229 to 764 s each on 8 vCPUs (AMD EPYC, Intel Xeon)."]}